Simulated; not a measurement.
{"material": "amorphous Si₆₄Al₃₆ oxynitride with 13% N", "family": "silicate, aluminate and oxynitride glasses", "design": {"Al": 36, "Mg": 0, "Sr": 0, "La": 0, "Y": 0, "Sc": 0, "Ta": 0, "Ti": 0, "nitrogen": 13}, "nominal_atomic_percent": {"Si": 23.63, "Al": 13.29, "O": 54.88, "N": 8.2}, "method": "One small cell of this glass, which a learned potential quenched from the melt. r²SCAN in the DFT code relaxed the atoms without spin, in a cell whose volume the potential had set, and HSE06 was run on the result. A gap lies between a cell's highest filled and lowest empty levels at Γ, so tail and defect states count. The formation energy is from the elements' crystals and O₂ and N₂ molecules, with no correction. The quench is many orders of magnitude faster than any real melt's, and the glass has no hydrogen or pores, so a deposited film may be denser or lighter. This composition may crystallise, unmix or lose nitrogen when it is really melted.", "check_against_measurements": "None of these values has been checked against measurements.", "atoms_in_the_cell": {"Al": 11, "N": 7, "O": 44, "Si": 19}, "shows_crystalline_order": false, "formation_energy_ev_per_atom": -2.651, "r2scan_gap_ev": 4.044, "hse06_gap_ev": 4.974, "relaxation": {"converged": true, "steps": 5, "energy_change_ev": -0.077, "largest_force_left_ev_per_angstrom": 0.06}, "structure_from_the_learned_potential": {"cubic_cell_side_angstrom": 10.234, "positions_angstrom": {"Al": [[7.035, 8.635, 1.185], [0.016, 0.688, 8.014], [9.4, 0.284, 5.448], [9.667, 7.11, 1.139], [6.198, 7.476, 6.893], [0.942, 5.019, 1.833], [8.816, 8.365, 8.745], [9.233, 5.099, 3.946], [7.331, 0.729, 7.381], [3.694, 8.769, 1.015], [6.776, 1.486, 4.113]], "N": [[8.837, 8.914, 4.422], [9.579, 4.889, 5.804], [9.63, 6.797, 8.037], [0.814, 4.263, 8.288], [1.138, 1.582, 9.18], [0.497, 5.974, 0.288], [9.908, 6.546, 2.928]], "O": [[1.218, 8.623, 4.077], [3.431, 4.158, 4.682], [2.257, 6.526, 8.391], [10.083, 8.833, 1.833], [4.653, 7.839, 8.105], [4.776, 5.473, 9.099], [7.79, 1.832, 8.627], [6.495, 10.109, 3.485], [6.839, 7.734, 2.786], [8.476, 4.226, 7.883], [3.108, 0.599, 7.713], [1.72, 3.576, 0.724], [6.74, 3.898, 9.876], [7.009, 8.217, 8.355], [7.174, 6.109, 6.725], [3.59, 1.962, 10.148], [9.805, 9.724, 9.619], [10.079, 3.812, 2.87], [7.874, 10.132, 1.125], [7.923, 2.333, 3.096], [2.86, 9.787, 10.149], [4.987, 5.838, 3.415], [9.39, 3.282, 10.13], [9.88, 2.154, 6.933], [10.023, 1.306, 1.622], [2.443, 5.326, 2.611], [7.609, 1.05, 5.67], [2.788, 1.706, 5.263], [10.065, 1.388, 4.236], [3.091, 6.897, 4.668], [8.821, 9.889, 7.387], [8.257, 7.693, 0.257], [3.571, 7.204, 0.327], [4.451, 4.045, 1.048], [7.54, 5.265, 3.541], [3.227, 9.395, 5.433], [5.507, 8.977, 0.261], [3.52, 8.773, 2.738], [0.889, 0.065, 6.467], [5.252, 2.259, 4.34], [6.255, 5.916, 1.154], [6.261, 8.294, 5.404], [5.801, 0.132, 8.027], [3.174, 2.402, 2.658]], "Si": [[2.497, 0.403, 6.2], [8.044, 3.28, 9.207], [5.537, 4.829, 0.166], [3.259, 2.97, 1.14], [3.445, 5.546, 3.827], [3.702, 6.718, 9.06], [0.744, 5.952, 8.843], [9.515, 2.184, 2.965], [5.635, 9.022, 8.845], [2.83, 8.435, 4.171], [3.698, 2.599, 4.236], [2.678, 0.89, 9.282], [0.731, 3.142, 9.624], [9.462, 10.162, 0.966], [10.045, 8.179, 3.473], [6.417, 6.062, 2.778], [8.687, 5.752, 7.039], [7.137, 8.82, 4.168], [10.0, 3.731, 7.008]]}}, "structure_relaxed_by_dft": {"cubic_cell_side_angstrom": 10.234, "positions_angstrom": {"Al": [[7.056, 8.639, 1.183], [0.006, 0.684, 8.02], [9.397, 0.273, 5.441], [9.669, 7.104, 1.149], [6.21, 7.469, 6.878], [0.953, 5.029, 1.831], [8.82, 8.361, 8.749], [9.229, 5.09, 3.938], [7.32, 0.743, 7.36], [3.674, 8.759, 1.028], [6.751, 1.492, 4.096]], "N": [[8.825, 8.913, 4.419], [9.575, 4.879, 5.804], [9.629, 6.795, 8.033], [0.824, 4.258, 8.286], [1.15, 1.567, 9.178], [0.513, 5.985, 0.284], [9.91, 6.538, 2.932]], "O": [[1.213, 8.63, 4.072], [3.426, 4.182, 4.676], [2.265, 6.519, 8.384], [10.082, 8.82, 1.833], [4.662, 7.837, 8.114], [4.773, 5.472, 9.112], [7.76, 1.839, 8.62], [6.465, 10.107, 3.477], [6.854, 7.736, 2.78], [8.485, 4.235, 7.895], [3.13, 0.622, 7.703], [1.72, 3.577, 0.713], [6.746, 3.911, 9.879], [7.024, 8.209, 8.338], [7.176, 6.098, 6.694], [3.597, 1.955, 10.16], [9.805, 9.719, 9.621], [10.088, 3.802, 2.874], [7.885, 10.137, 1.129], [7.924, 2.326, 3.099], [2.891, 9.758, 10.097], [4.981, 5.868, 3.415], [9.392, 3.242, 10.113], [9.854, 2.15, 6.952], [10.033, 1.291, 1.644], [2.442, 5.376, 2.606], [7.598, 1.034, 5.645], [2.76, 1.74, 5.273], [10.076, 1.381, 4.249], [3.082, 6.909, 4.684], [8.818, 9.897, 7.38], [8.265, 7.687, 0.25], [3.564, 7.193, 0.341], [4.454, 4.04, 1.065], [7.53, 5.257, 3.558], [3.228, 9.428, 5.413], [5.521, 8.953, 0.261], [3.505, 8.774, 2.745], [0.9, 0.071, 6.485], [5.228, 2.266, 4.34], [6.262, 5.9, 1.167], [6.249, 8.298, 5.4], [5.803, 0.125, 8.044], [3.158, 2.419, 2.664]], "Si": [[2.5, 0.425, 6.198], [8.044, 3.278, 9.202], [5.538, 4.827, 0.177], [3.258, 2.963, 1.147], [3.441, 5.569, 3.828], [3.701, 6.715, 9.075], [0.746, 5.947, 8.834], [9.517, 2.173, 2.975], [5.663, 9.015, 8.852], [2.819, 8.443, 4.181], [3.681, 2.621, 4.248], [2.699, 0.896, 9.272], [0.739, 3.128, 9.616], [9.476, 10.16, 0.974], [10.038, 8.173, 3.475], [6.418, 6.063, 2.788], [8.683, 5.747, 7.042], [7.126, 8.828, 4.155], [10.005, 3.722, 7.002]]}}, "run_times": ["a learned potential's quench at 7 K/ps in LAMMPS, 4 melts to a run, 4 runs (398 to 401 atoms): 4,184 to 5,324 s each on 4 vCPUs (AMD EPYC).", "a learned potential's quench of 6 small cells in LAMMPS (81 atoms): 309 s on 4 vCPUs (AMD EPYC).", "r²SCAN relaxation, 6 runs (79 to 81 atoms): 14 to 48 s each on 16 vCPUs (AMD EPYC, Intel Xeon).", "r²SCAN single point, 6 runs (79 to 81 atoms): 6 to 17 s each on 16 vCPUs (AMD EPYC, Intel Xeon).", "HSE06 single point, 6 runs (79 to 81 atoms): 16 to 50 s each on 16 vCPUs (AMD EPYC, Intel Xeon)."]}